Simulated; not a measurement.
{"formula": "RbInPo2", "space_group": "I4/mcm", "property": "band gap", "method": {"name": "HSE06, without phonons or spin–orbit coupling, but for the values that name the coupling", "program": "dft", "known_error": "We have no test against measurement on compounds of Po or At, and in our tests on 56 of Tl, Pb or Bi, HSE06 without spin–orbit coupling missed the measured gap by 0.5 eV on average, and was usually too wide."}, "notes": ["HSE06's band edges were sought on its k-mesh, at points where the ground state's bands lie at or near their edges, and where its own levels pointed to a narrower gap. So a place that symmetry doesn't fix is usually taken from those bands, and is only rough.", "The change that spin–orbit coupling makes to the gap is from HSE06 made self-consistent with it.", "The gap with the coupling is the one to compare with measurement.", "In our tests on 16 gaps under 4 eV, HSE06 with the coupling was 0.2 eV narrower than measured on average, and it can be 1 eV narrower in an ionic crystal.", "Coordinates of k are in the reciprocal axes of the conventional cell.", "The remaining notes are on the crystal's structure and ground state.", "Nearly all the compounds of Po from which the hull is built are copies of like elements' compounds, so a missing competing phase is likelier than usual."], "structure": {"cell": {"a": 9.002, "c": 7.53}, "sites": [["Rb", "4a", 0, 0, 0.25], ["In", "4b", 0, 0.5, 0.25], ["Po", "8h", 0.1756, 0.6756, 0]], "relaxed_in": "r²SCAN+rVV10", "starting_structure": "a guess, made by putting other elements into another crystal's structure, with its cell estimated from like compounds, by learned potentials and a fit to DFT's volumes"}, "values": {"band_gap_eV": 1.35, "gap_type": "indirect", "valence_top_at": "near k = (0.2, 0.2, 0)", "conduction_bottom_at": "zone-boundary point k = (1, 0, 0)", "least_direct_gap_eV": 1.67, "least_direct_gap_at": "zone-boundary point k = (1, 0, 0)", "band_gap_with_spin_orbit_eV": 0.7, "least_direct_gap_with_spin_orbit_eV": 0.98}, "ground_state": {"method": "r²SCAN+rVV10", "program": "dft", "energy_above_hull_meV_per_atom": 0, "band_gap_eV": 1.01, "band_gap_with_spin_orbit_eV": 0.45, "magnetic_order": "none"}, "notes_on_the_results": {"notes": ["The remaining notes are on the crystal's structure and ground state.", "An estimate puts this formula's other structure higher. It rests on a stored DFT result in the DFT code's r²SCAN, shifted by a fit to the scale of the DFT code's r²SCAN+rVV10. Only the shift depends on a structure that a learned potential relaxed."]}, "run_times": {"this_property": ["HSE06 single point with band energies, 2 runs (8 atoms): 24 s (3×3×3 k-mesh, bands at 2 k-points) and 38 s (45 k-points, bands at 6 k-points) on 16 vCPUs (Intel Xeon).", "HSE06+SOC single point with band energies (8 atoms, 3×3×3 k-mesh, bands at 2 k-points): 3.3 min on 32 vCPUs (Intel Xeon).", "Together these used 2.0 vCPU-hours."]}}